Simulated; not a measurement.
{"material": "Pnma PbBr₂(100) on Fm-3m Rb₂PtCl₆(110)", "family": "junctions of semiconductors and insulators", "design": {"substrate": "Rb2PtCl6", "film": "PbBr2", "fit": 1}, "method": "One abrupt interface between two stoichiometric slabs in vacuum, at 0 K, with the film strained to the substrate. Indices are on the axes of each space group's standard setting. Each crystal was relaxed beforehand in r²SCAN+rVV10 in VASP. The learned potential PET-MAD ranked its faces and endings, and with D3 chose the arrangement, and but for magnetic metals and some other magnets set the film's thinning and inner displacements and each slab's far face, which DFT holds as they are. r²SCAN+rVV10 in our DFT code (PAW, 480 eV, dipole correction) relaxed up to 6 Å on each side of the interface, and the same atoms of each slab alone, for up to three pairs of endings. The values are those of the pair with the highest work of separation less the cost of its two cuts, which is the potential's. Band edges are those of the unstrained bulk crystals in HSE06, plus any spin–orbit shift, lined up by the atoms' potentials in each slab's middle, and followed to the interface along any field there. The spin–orbit shifts of PbBr₂ are HSE06's own, on that build. They're how far the whole zone's edges move, against the mean potential, when the coupling is turned on. The spin–orbit shifts of Rb₂PtCl₆ are from r²SCAN in VASP.", "check_against_measurements": {"summary": "The valence offsets were compared with published measurements on 103 pairs, whatever face was measured, and the conduction offsets on 40, many of them derived from measured gaps. They were 0.91 and 0.93 eV off (root mean square). Half of the valence offsets were within 0.38 eV, but 19 missed by over 1 eV, and the worst by 3.9 eV. Sorted afterwards, those with a face that is said to be made neutral by a partly filled plane, or with a warning of a field, did no better than predicting no change, and those with a gap of over 6 eV were about 1.2 eV off. The work and the dipole are unchecked. About a fifth of the library was added after this comparison: most of its magnets, ordered alloys and semimetals, every crystal of over 24 atoms, and those with Pr, Nd or a noble gas.", "properties": {"valence offset": {"bar": "missed, with a mean error in a change of 0.92 eV, against a bar of 0.35 and 1.76 for predicting no change", "least_change_taken_as_resolved": "0.95 eV"}, "conduction offset": {"bar": "missed, with a mean error in a change of 0.70 eV, against a bar of 0.35 and 1.42 for predicting no change", "least_change_taken_as_resolved": "0.95 eV"}}}, "known_limit": "Our DFT code often warns that a k-mesh, which is shifted off Γ, lacks the crystal's symmetry. For 107 bulk crystals with that warning, the HSE06 gaps were within 0.1 eV of VASP's. Its effect on the slabs is untested.", "warnings": ["Nothing tests how far the two crystals would react in time, or whether this interface could be grown. Other faces, endings or oxygen contents can give very different values."], "caution": "Some of these results are doubtful; see the notes after them.", "substrate": {"formula": "Rb2PtCl6", "space_group": "Fm-3m", "lattice_lengths_A": [9.836, 9.836, 9.836], "face": "(110)", "cells_in_the_ending": 1, "outer_planes_before_relaxing": "Cl₂, Rb₂PtCl₂ at 1.6 Å (the cut goes through a plane of Cl₄, and leaves it partly filled, with Cl₂)", "on_the_relaxed_bare_face": "each element's outermost atom lies at a depth of 0.0 Å for Cl, 1.6 Å for Pt and 1.7 Å for Rb", "hse06_gap_eV": 3.01, "r2scan_rvv10_gap_without_spin_orbit_coupling_eV": 2.03, "spin_orbit_coupling_included": true, "bare_ionisation_energy_eV": 7.94, "bare_electron_affinity_eV": 4.92}, "film": {"formula": "PbBr2", "space_group": "Pnma", "lattice_lengths_A": [8.011, 4.732, 9.574], "face": "(100)", "cells_in_the_ending": 1, "outer_planes_before_relaxing": "Br, Br at 1.3 Å, Pb₂ at 2.1 Å (the cut goes through a plane of Br₂, and leaves it partly filled, with Br)", "on_the_relaxed_bare_face": "each element's outermost atom lies at a depth of 0.0 Å for Br and 1.8 Å for Pb", "note": "The lattice lengths are the unstrained crystal's, and the bare levels the strained film's.", "hse06_gap_eV": 3.39, "r2scan_rvv10_gap_without_spin_orbit_coupling_eV": 3.55, "spin_orbit_coupling_included": true, "bare_ionisation_energy_eV": 7.92, "bare_electron_affinity_eV": 4.53}, "fit": "3 cells of PbBr₂(100) on 2 of Rb₂PtCl₆(110), with [001] along [001], in 136.8 Å² and 198 atoms; the film is strained by +2.7% and −2.0% in the plane and +0.4% along its normal", "values": {"valence_offset_eV": 0.84, "conduction_offset_eV": 1.22, "work_of_separation_J_per_m2": 0.33, "shortest_distance_across_A": 3.14, "interface_dipole_eV": 0.83, "alignment": "staggered (type II), with the lower conduction edge in Rb₂PtCl₆ and the higher valence edge in PbBr₂"}, "standard_errors": {}, "definitions": {"valence_offset_eV": "The film's valence edge less the substrate's.", "conduction_offset_eV": "The film's conduction edge less the substrate's.", "work_of_separation_J_per_m2": "The energy to part the interface into two relaxed slabs, with the film still strained.", "shortest_distance_across_A": "The shortest distance between an atom of the substrate and one of the film.", "interface_dipole_eV": "How far joining raises the film's levels against the substrate's, from where a common vacuum level puts them."}, "search": ["the learned potential PET-MAD, with D3's dispersion, relaxed 32 placings of 2 pairs of endings, and has a work of separation of 0.35 J/m² for this one", "Rb₂PtCl₆ ends, before relaxing and in one cell of its face, in Cl₂, Rb₂PtCl₂ at 1.6 Å (the cut goes through a plane of Cl₄, and leaves it partly filled, with Cl₂)", "PbBr₂ ends, before relaxing and in one cell of its face, in Br, Br at 1.3 Å, Pb₂ at 2.1 Å (the cut goes through a plane of Br₂, and leaves it partly filled, with Br)"], "other_endings": ["in the same DFT with PbBr₂ ending in Br, Pb at 1.0 Å, Br₂ at 2.9 Å (the cut goes through a plane of Pb₂, and leaves it partly filled, with Pb), which ranks 0.03 J/m² behind: valence offset +0.67 eV, conduction offset +1.05 eV, dipole +0.24 eV and work of separation 0.27 J/m², with a bare ionisation energy of 7.51 eV for PbBr₂ and Br–Rb nearest across (its joined cell's furthest atom, of Rb, moved 0.50 Å)"], "bonding": "shortest distance across 3.14 Å (Pb–Cl, the film's atom first); contacts within 1.17 times their covalent radii and 0.7 Å of both atoms' shortest: Br–Rb 4.4 per nm² at 3.34–3.73 Å", "structure": {"cell_A": [[0.0, 9.836, 0.0], [-13.91, 0.0, 0.0], [0.0, 0.0, 56.0]], "symbols": "Cl Cl Rb Rb Pt Cl Cl Cl Cl Cl Cl Rb Rb Pt Cl Cl Cl Cl Cl Cl Rb Rb Pt Cl Cl Cl Cl Cl Cl Rb Rb Pt Cl Cl Cl Cl Cl Cl Rb Rb Pt Cl Cl Cl Cl Cl Cl Rb Rb Pt Cl Cl Cl Cl Cl Cl Rb Rb Pt Cl Cl Cl Cl Cl Cl Rb Rb Pt Cl Cl Cl Cl Cl Cl Rb Rb Pt Cl Cl Cl Cl Cl Cl Rb Rb Pt Cl Cl Cl Cl Cl Cl Rb Rb Pt Cl Cl Cl Cl Cl Cl Rb Rb Pt Cl Cl Cl Cl Br Br Pb Pb Br Br Br Br Pb Pb Br Br Br Br Pb Pb Br Br Br Br Pb Pb Br Br Br Br Pb Pb Br Br Br Br Pb Pb Br Br Br Br Pb Pb Br Br Br Br Pb Pb Br Br Br Br Pb Pb Br Br Br Br Pb Pb Br Br Br Br Pb Pb Br Br Br Br Pb Pb Br Br Br Br Pb Pb Br Br Br Br Pb Pb Br Br Br Br Pb Pb Br Br", "substrate_atoms": 108, "positions_from_the_learned_potential_A": [[-5.15, 4.91, 7.34], [-1.81, 4.92, 7.33], [-6.95, 7.22, 9.07], [-6.95, 2.61, 9.07], [-3.48, 4.92, 8.96], [-3.48, 2.58, 8.96], [-3.48, 7.26, 8.96], [-1.84, 4.92, 10.64], [-5.11, 4.92, 10.64], [-1.64, 9.83, 10.75], [-5.32, 0.0, 10.75], [-3.48, 2.47, 12.44], [-3.48, 7.37, 12.44], [-6.95, 0.0, 12.42], [-6.95, 7.5, 12.44], [-6.95, 2.33, 12.44], [-5.31, 0.0, 14.08], [-1.65, 0.0, 14.08], [-5.13, 4.92, 14.26], [-1.83, 4.92, 14.26], [-6.95, 7.38, 15.91], [-6.95, 2.46, 15.91], [-3.48, 4.92, 15.91], [-3.48, 2.58, 15.91], [-3.48, 7.25, 15.91], [-1.83, 4.92, 17.56], [-5.13, 4.92, 17.56], [-1.65, 0.0, 17.73], [-5.31, 0.0, 17.73], [-3.48, 2.46, 19.38], [-3.48, 7.38, 19.38], [-6.95, 0.0, 19.38], [-6.95, 7.5, 19.38], [-6.95, 2.33, 19.38], [-5.31, 0.0, 21.03], [-1.65, 0.0, 21.03], [-5.13, 4.92, 21.21], [-1.83, 4.92, 21.21], [-6.96, 7.35, 22.84], [-6.95, 2.44, 22.75], [-3.48, 4.92, 22.87], [-3.5, 2.58, 22.83], [-3.46, 7.25, 22.88], [-1.82, 4.87, 24.52], [-5.13, 4.93, 24.53], [-1.64, 9.8, 24.76], [-5.34, 9.62, 24.92], [-3.51, 2.34, 26.11], [-3.42, 7.26, 26.35], [-6.97, 0.14, 26.55], [-6.98, 7.69, 27.05], [-6.96, 2.4, 26.01], [-5.34, 0.51, 28.23], [-1.73, 9.81, 28.06], [-12.1, 4.91, 7.34], [-8.77, 4.92, 7.33], [-13.91, 7.22, 9.07], [-13.91, 2.61, 9.07], [-10.43, 4.92, 8.96], [-10.43, 2.58, 8.96], [-10.44, 7.26, 8.96], [-8.79, 4.92, 10.64], [-12.07, 4.92, 10.64], [-8.59, 9.83, 10.75], [-12.27, 0.0, 10.75], [-10.43, 2.47, 12.44], [-10.43, 7.37, 12.44], [-13.91, 0.0, 12.42], [-13.91, 7.5, 12.44], [-13.91, 2.33, 12.44], [-12.26, 0.0, 14.08], [-8.6, 0.0, 14.08], [-12.08, 4.92, 14.26], [-8.78, 4.92, 14.26], [-13.91, 7.38, 15.91], [-13.91, 2.46, 15.91], [-10.43, 4.92, 15.91], [-10.43, 2.58, 15.91], [-10.43, 7.25, 15.91], [-8.78, 4.92, 17.56], [-12.08, 4.92, 17.56], [-8.6, 0.0, 17.73], [-12.26, 0.0, 17.73], [-10.43, 2.46, 19.38], [-10.43, 7.38, 19.38], [-13.91, 0.0, 19.38], [-13.91, 7.5, 19.38], [-13.91, 2.33, 19.38], [-12.26, 0.0, 21.03], [-8.6, 0.0, 21.03], [-12.08, 4.92, 21.21], [-8.78, 4.92, 21.21], [-0.0, 7.36, 22.84], [-0.0, 2.45, 22.83], [-10.43, 4.92, 22.87], [-10.42, 2.58, 22.83], [-10.45, 7.25, 22.88], [-8.79, 4.94, 24.54], [-12.09, 4.88, 24.52], [-8.59, 9.63, 24.91], [-12.3, 9.81, 24.76], [-10.42, 2.36, 26.11], [-10.5, 7.27, 26.33], [-0.01, 9.79, 26.43], [-0.01, 7.46, 26.33], [-0.02, 2.3, 26.48], [-12.21, 9.81, 28.06], [-8.61, 0.51, 28.22], [-0.03, 9.44, 48.67], [-11.63, 2.54, 47.72], [-11.6, 9.26, 46.87], [-0.05, 3.9, 46.32], [-0.05, 6.95, 46.0], [-0.05, 1.29, 44.8], [-11.64, 4.44, 44.33], [-11.64, 8.51, 43.49], [-11.64, 1.92, 42.74], [-0.05, 6.84, 42.48], [-0.05, 3.59, 41.74], [-0.05, 9.28, 40.73], [-11.64, 6.14, 40.45], [-11.64, 2.0, 39.45], [-11.64, 8.59, 38.71], [-0.05, 3.67, 38.46], [-0.05, 6.92, 37.71], [-0.05, 1.23, 36.71], [-11.64, 4.36, 36.43], [-11.64, 8.51, 35.43], [-11.64, 1.92, 34.69], [-0.05, 6.84, 34.43], [-0.05, 3.58, 33.63], [-0.05, 9.36, 32.86], [-11.59, 6.13, 32.52], [-11.58, 1.98, 31.29], [-11.68, 8.71, 30.84], [-0.04, 3.87, 30.17], [-0.05, 6.9, 29.86], [-11.46, 4.39, 28.55], [-4.66, 9.44, 48.67], [-2.36, 2.54, 47.72], [-2.32, 9.26, 46.87], [-4.69, 3.9, 46.32], [-4.69, 6.95, 46.0], [-4.69, 1.29, 44.8], [-2.36, 4.44, 44.33], [-2.37, 8.51, 43.49], [-2.37, 1.92, 42.74], [-4.69, 6.84, 42.48], [-4.69, 3.59, 41.74], [-4.69, 9.28, 40.73], [-2.37, 6.14, 40.45], [-2.37, 2.0, 39.45], [-2.37, 8.59, 38.71], [-4.69, 3.67, 38.46], [-4.69, 6.92, 37.71], [-4.69, 1.23, 36.71], [-2.37, 4.36, 36.43], [-2.37, 8.51, 35.43], [-2.37, 1.92, 34.69], [-4.69, 6.84, 34.43], [-4.68, 3.59, 33.77], [-4.72, 9.29, 32.75], [-2.42, 6.13, 32.52], [-2.43, 1.98, 31.29], [-2.33, 8.71, 30.84], [-4.77, 4.22, 30.55], [-4.56, 7.16, 29.64], [-2.53, 4.39, 28.55], [-9.3, 9.44, 48.67], [-7.0, 2.54, 47.72], [-6.96, 9.26, 46.87], [-9.32, 3.9, 46.32], [-9.33, 6.95, 46.0], [-9.32, 1.29, 44.8], [-7.0, 4.44, 44.33], [-7.01, 8.51, 43.49], [-7.01, 1.92, 42.74], [-9.32, 6.84, 42.48], [-9.32, 3.59, 41.74], [-9.32, 9.28, 40.73], [-7.01, 6.14, 40.45], [-7.01, 2.0, 39.45], [-7.01, 8.59, 38.71], [-9.32, 3.67, 38.46], [-9.32, 6.92, 37.71], [-9.32, 1.23, 36.71], [-7.01, 4.36, 36.43], [-7.01, 8.51, 35.43], [-7.01, 1.92, 34.69], [-9.32, 6.84, 34.43], [-9.32, 3.59, 33.77], [-9.28, 9.29, 32.75], [-7.01, 6.15, 32.36], [-7.0, 2.02, 31.39], [-7.0, 8.91, 30.37], [-9.23, 4.24, 30.56], [-9.43, 7.17, 29.64], [-7.01, 4.5, 28.7]], "relaxed_positions_A": [[-5.15, 4.91, 7.34], [-1.81, 4.92, 7.33], [-6.95, 7.22, 9.07], [-6.95, 2.61, 9.07], [-3.48, 4.92, 8.96], [-3.48, 2.58, 8.96], [-3.48, 7.26, 8.96], [-1.84, 4.92, 10.64], [-5.11, 4.92, 10.64], [-1.64, 9.83, 10.75], [-5.32, 0.0, 10.75], [-3.48, 2.47, 12.44], [-3.48, 7.37, 12.44], [-6.95, 0.0, 12.42], [-6.95, 7.5, 12.44], [-6.95, 2.33, 12.44], [-5.31, 0.0, 14.08], [-1.65, 0.0, 14.08], [-5.13, 4.92, 14.26], [-1.83, 4.92, 14.26], [-6.95, 7.38, 15.91], [-6.95, 2.46, 15.91], [-3.48, 4.92, 15.91], [-3.48, 2.58, 15.91], [-3.48, 7.25, 15.91], [-1.83, 4.92, 17.56], [-5.13, 4.92, 17.56], [-1.65, 0.0, 17.73], [-5.31, 0.0, 17.73], [-3.48, 2.46, 19.38], [-3.48, 7.38, 19.38], [-6.95, 0.0, 19.38], [-6.95, 7.5, 19.38], [-6.95, 2.33, 19.38], [-5.31, 0.0, 21.03], [-1.65, 0.0, 21.03], [-5.13, 4.92, 21.21], [-1.83, 4.92, 21.21], [-6.96, 7.36, 22.9], [-6.96, 2.43, 22.79], [-3.48, 4.91, 22.86], [-3.49, 2.58, 22.83], [-3.47, 7.24, 22.87], [-1.83, 4.89, 24.52], [-5.12, 4.93, 24.52], [-1.64, 9.79, 24.7], [-5.33, 9.65, 24.84], [-3.49, 2.34, 26.15], [-3.44, 7.28, 26.39], [-6.96, 0.1, 26.47], [-6.97, 7.64, 26.86], [-6.96, 2.38, 26.04], [-5.34, 0.42, 28.14], [-1.71, 9.82, 27.98], [-12.1, 4.91, 7.34], [-8.77, 4.92, 7.33], [-13.91, 7.22, 9.07], [-13.91, 2.61, 9.07], [-10.43, 4.92, 8.96], [-10.43, 2.58, 8.96], [-10.44, 7.26, 8.96], [-8.79, 4.92, 10.64], [-12.07, 4.92, 10.64], [-8.59, 9.83, 10.75], [-12.27, 0.0, 10.75], [-10.43, 2.47, 12.44], [-10.43, 7.37, 12.44], [-13.91, 0.0, 12.42], [-13.91, 7.5, 12.44], [-13.91, 2.33, 12.44], [-12.26, 0.0, 14.08], [-8.6, 0.0, 14.08], [-12.08, 4.92, 14.26], [-8.78, 4.92, 14.26], [-13.91, 7.38, 15.91], [-13.91, 2.46, 15.91], [-10.43, 4.92, 15.91], [-10.43, 2.58, 15.91], [-10.43, 7.25, 15.91], [-8.78, 4.92, 17.56], [-12.08, 4.92, 17.56], [-8.6, 0.0, 17.73], [-12.26, 0.0, 17.73], [-10.43, 2.46, 19.38], [-10.43, 7.38, 19.38], [-13.91, 0.0, 19.38], [-13.91, 7.5, 19.38], [-13.91, 2.33, 19.38], [-12.26, 0.0, 21.03], [-8.6, 0.0, 21.03], [-12.08, 4.92, 21.21], [-8.78, 4.92, 21.21], [-0.0, 7.36, 22.87], [-0.0, 2.44, 22.88], [-10.43, 4.91, 22.86], [-10.42, 2.58, 22.83], [-10.44, 7.24, 22.87], [-8.79, 4.93, 24.53], [-12.08, 4.89, 24.51], [-8.59, 9.66, 24.83], [-12.28, 9.79, 24.71], [-10.43, 2.35, 26.15], [-10.48, 7.29, 26.38], [-0.01, 9.79, 26.36], [-0.01, 7.46, 26.29], [-0.01, 2.29, 26.37], [-12.22, 9.82, 27.98], [-8.59, 0.42, 28.13], [-0.02, 9.44, 48.66], [-11.63, 2.54, 47.71], [-11.59, 9.26, 46.86], [-0.05, 3.9, 46.31], [-0.05, 6.95, 46.0], [-0.05, 1.29, 44.8], [-11.63, 4.44, 44.32], [-11.64, 8.51, 43.48], [-11.64, 1.92, 42.73], [-0.04, 6.84, 42.47], [-0.05, 3.59, 41.73], [-0.04, 9.28, 40.73], [-11.64, 6.14, 40.44], [-11.64, 2.0, 39.45], [-11.64, 8.59, 38.7], [-0.05, 3.67, 38.45], [-0.04, 6.92, 37.71], [-0.05, 1.23, 36.7], [-11.64, 4.36, 36.43], [-11.64, 8.51, 35.42], [-11.64, 1.92, 34.68], [-0.04, 6.84, 34.42], [-0.05, 3.59, 33.61], [-0.05, 9.38, 32.85], [-11.6, 6.13, 32.47], [-11.6, 2.0, 31.23], [-11.69, 8.7, 30.86], [-0.04, 3.94, 30.36], [-0.04, 6.98, 29.82], [-11.52, 4.43, 28.55], [-4.66, 9.44, 48.66], [-2.35, 2.54, 47.71], [-2.32, 9.26, 46.86], [-4.68, 3.9, 46.31], [-4.68, 6.95, 46.0], [-4.68, 1.29, 44.8], [-2.36, 4.44, 44.32], [-2.36, 8.51, 43.48], [-2.36, 1.92, 42.73], [-4.68, 6.84, 42.47], [-4.68, 3.59, 41.73], [-4.68, 9.28, 40.73], [-2.36, 6.14, 40.44], [-2.36, 2.0, 39.45], [-2.36, 8.59, 38.7], [-4.68, 3.67, 38.45], [-4.68, 6.92, 37.71], [-4.68, 1.23, 36.7], [-2.36, 4.36, 36.43], [-2.36, 8.51, 35.42], [-2.36, 1.92, 34.68], [-4.68, 6.84, 34.42], [-4.68, 3.59, 33.72], [-4.72, 9.32, 32.75], [-2.4, 6.13, 32.47], [-2.4, 2.0, 31.23], [-2.31, 8.69, 30.86], [-4.76, 4.23, 30.53], [-4.58, 7.17, 29.65], [-2.47, 4.43, 28.55], [-9.29, 9.44, 48.66], [-6.99, 2.54, 47.71], [-6.95, 9.26, 46.86], [-9.32, 3.9, 46.31], [-9.32, 6.95, 46.0], [-9.32, 1.29, 44.8], [-6.99, 4.44, 44.32], [-7.0, 8.51, 43.48], [-7.0, 1.92, 42.73], [-9.32, 6.84, 42.47], [-9.32, 3.59, 41.73], [-9.32, 9.28, 40.73], [-7.0, 6.14, 40.44], [-7.0, 2.0, 39.45], [-7.0, 8.59, 38.7], [-9.32, 3.67, 38.45], [-9.32, 6.92, 37.71], [-9.32, 1.23, 36.7], [-7.0, 4.36, 36.43], [-7.0, 8.51, 35.42], [-7.0, 1.92, 34.68], [-9.32, 6.84, 34.42], [-9.32, 3.59, 33.73], [-9.28, 9.32, 32.75], [-7.0, 6.17, 32.34], [-7.0, 2.04, 31.32], [-6.99, 8.88, 30.54], [-9.25, 4.24, 30.54], [-9.41, 7.18, 29.65], [-7.01, 4.54, 28.68]], "largest_force_eV_per_A": 0.065}, "notes_on_the_results": {"warnings": ["Rb₂PtCl₆'s bare levels, and so the dipole, are those of its partly filled plane, and may be far from a real surface's. So may the line-up, where the crystals hardly bond.", "PbBr₂'s bare levels, and so the dipole, are those of its partly filled plane, and may be far from a real surface's. So may the line-up, where the crystals hardly bond.", "The comparison with measurements had no search of the whole zone, and took every spin–orbit shift from r²SCAN, so it doesn't test how the edges of PbBr₂ are found here."]}, "run_times": ["structure search with the learned potential PET-MAD and D3 (198 atoms): 328 s on 16 vCPUs (Intel Xeon).", "r²SCAN+rVV10 potentials and edges of a bulk crystal in our DFT code, 2 runs (9 to 12 atoms): 5 to 17 s each on 16 vCPUs (AMD EPYC, Intel Xeon).", "HSE06 band edges of a bulk crystal in our DFT code, 2 runs (9 to 12 atoms): 9 to 11 s each on 16 vCPUs (AMD EPYC).", "r²SCAN+rVV10 relaxation of a slab in our DFT code, 5 runs (90 to 198 atoms): 38 to 1,014 s each on 16 vCPUs (AMD EPYC, Intel Xeon).", "r²SCAN+rVV10 single point of a slab in our DFT code, 5 runs (90 to 198 atoms): 29 to 632 s each on 16 vCPUs (AMD EPYC, Intel Xeon).", "HSE06 band edges of Rb₂PtCl₆, at listed points and over the zone, in our DFT code (9 atoms): 16 s on 16 vCPUs (AMD EPYC).", "HSE06 band edges of PbBr₂, at listed points and over the zone, in our DFT code (12 atoms): 16 s on 16 vCPUs (AMD EPYC).", "HSE06 band edges of PbBr₂ over the zone, without and with spin–orbit coupling, each started from r²SCAN, in our DFT code (12 atoms): 86 s on 16 vCPUs (Intel Xeon)."]}